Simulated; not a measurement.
{"material": "Pm-3m KMgF₃(100) on P4/nmm LaOF(001)", "family": "junctions of semiconductors and insulators", "design": {"substrate": "LaOF", "film": "KMgF3", "fit": 1}, "method": "One abrupt interface between two stoichiometric slabs in vacuum, at 0 K, with the film strained to the substrate. Indices are on the axes of each space group's standard setting. Each crystal was relaxed beforehand in r²SCAN+rVV10 in VASP. The learned potential PET-MAD ranked its faces and endings, and with D3 chose the arrangement, and but for magnetic metals and some other magnets set the film's thinning and inner displacements and each slab's far face, which DFT holds as they are. r²SCAN+rVV10 in our DFT code (PAW, 480 eV, dipole correction) relaxed up to 6 Å on each side of the interface, and the same atoms of each slab alone, for up to three pairs of endings. The values are those of the pair with the highest work of separation less the cost of its two cuts, which is the potential's less what the bare slabs gain in DFT. Band edges are those of the unstrained bulk crystals in HSE06, plus any spin–orbit shift from r²SCAN in VASP, lined up by the atoms' potentials in each slab's middle, and followed to the interface along any field there.", "check_against_measurements": {"summary": "The valence offsets were compared with published measurements on 103 pairs, whatever face was measured, and the conduction offsets on 40, many of them derived from measured gaps. They were 0.91 and 0.93 eV off (root mean square). Half of the valence offsets were within 0.38 eV, but 19 missed by over 1 eV, and the worst by 3.9 eV. Sorted afterwards, those with a face that is said to be made neutral by a partly filled plane, or with a warning of a field, did no better than predicting no change, and those with a gap of over 6 eV were about 1.2 eV off. The work and the dipole are unchecked. About a fifth of the library was added after this comparison: most of its magnets, ordered alloys and semimetals, every crystal of over 24 atoms, and those with Pr, Nd or a noble gas.", "properties": {"valence offset": {"bar": "missed, with a mean error in a change of 0.92 eV, against a bar of 0.35 and 1.76 for predicting no change", "least_change_taken_as_resolved": "0.95 eV"}, "conduction offset": {"bar": "missed, with a mean error in a change of 0.70 eV, against a bar of 0.35 and 1.42 for predicting no change", "least_change_taken_as_resolved": "0.95 eV"}}}, "warnings": ["Nothing tests how far the two crystals would react in time, or whether this interface could be grown. Other faces, endings or oxygen contents can give very different values."], "caution": "Some of these results are doubtful; see the notes after them.", "substrate": {"formula": "LaOF", "space_group": "P4/nmm", "lattice_lengths_A": [4.059, 4.059, 5.797], "face": "(001)", "cells_in_the_ending": 1, "outer_planes_before_relaxing": "F, La at 1.6 Å, O₂ at 2.9 Å (the cut goes through a plane of F₂, and leaves it partly filled, with F)", "on_the_relaxed_bare_face": "each element's outermost atom lies at a depth of 0.0 Å for F, 1.3 Å for La and 2.5 Å for O", "hse06_gap_eV": 6.39, "r2scan_rvv10_gap_without_spin_orbit_coupling_eV": 5.02, "spin_orbit_coupling_included": true, "bare_ionisation_energy_eV": 7.66, "bare_electron_affinity_eV": 1.27}, "film": {"formula": "KMgF3", "space_group": "Pm-3m", "lattice_lengths_A": [3.95, 3.95, 3.95], "face": "(100)", "cells_in_the_ending": 1, "outer_planes_before_relaxing": "MgF₂, KF at 2.0 Å", "on_the_relaxed_bare_face": "each element's outermost atom lies at a depth of 0.0 Å for F, 0.1 Å for Mg and 2.0 Å for K", "note": "The lattice lengths are the unstrained crystal's, and the bare levels the strained film's.", "hse06_gap_eV": 9.8, "r2scan_rvv10_gap_without_spin_orbit_coupling_eV": 8.41, "spin_orbit_coupling_included": false, "bare_ionisation_energy_eV": 9.33, "bare_electron_affinity_eV": -0.47}, "fit": "1 cell of KMgF₃(100) on 1 of LaOF(001), with [001] along [100], in 16.5 Å² and 49 atoms; the film is strained by +2.8% and +2.8% in the plane and −1.2% along its normal", "values": {"valence_offset_eV": -3.55, "conduction_offset_eV": -0.15, "work_of_separation_J_per_m2": 1.47, "shortest_distance_across_A": 1.88, "interface_dipole_eV": -1.88, "alignment": "between types I and II, as the two conduction edges are nearly level"}, "standard_errors": {}, "definitions": {"valence_offset_eV": "The film's valence edge less the substrate's.", "conduction_offset_eV": "The film's conduction edge less the substrate's.", "work_of_separation_J_per_m2": "The energy to part the interface into two relaxed slabs, with the film still strained.", "shortest_distance_across_A": "The shortest distance between an atom of the substrate and one of the film.", "interface_dipole_eV": "How far joining raises the film's levels against the substrate's, from where a common vacuum level puts them."}, "search": ["the learned potential PET-MAD, with D3's dispersion, relaxed 32 placings of 2 pairs of endings, and has a work of separation of 1.61 J/m² for this one", "LaOF ends, before relaxing and in one cell of its face, in F, La at 1.6 Å, O₂ at 2.9 Å (the cut goes through a plane of F₂, and leaves it partly filled, with F)", "KMgF₃ ends, before relaxing and in one cell of its face, in MgF₂, KF at 2.0 Å"], "other_endings": ["in the same DFT with KMgF₃ ending in KF, MgF₂ at 2.0 Å, which ranks 0.81 J/m² behind: valence offset −3.59 eV, conduction offset −0.19 eV, dipole −3.03 eV and work of separation 0.65 J/m², with a bare ionisation energy of 8.22 eV for KMgF₃ and K–F nearest across (its joined cell's furthest atom, of F, moved 1.70 Å; less sure, for a rearranged joined cell)"], "bonding": "shortest distance across 1.88 Å (Mg–F, the film's atom first); contacts within 1.17 times their covalent radii and 0.7 Å of both atoms' shortest: Mg–F 6.1 per nm² at 1.88 Å", "structure": {"cell_A": [[4.059, 0.0, 0.0], [0.0, 4.059, 0.0], [0.0, 0.0, 56.0]], "symbols": "F La O O La F F La O O La F F La O O La F F La O O La F K F Mg F F K F Mg F F K F Mg F F K F Mg F F K F Mg F F", "substrate_atoms": 24, "positions_from_the_learned_potential_A": [[0.03, 4.06, 7.3], [4.06, 2.02, 8.66], [4.06, 0.0, 10.05], [2.03, 2.03, 9.81], [2.02, 4.06, 11.19], [0.0, 0.0, 12.85], [2.03, 2.03, 12.85], [0.0, 2.03, 14.49], [0.0, 0.0, 15.75], [2.03, 2.03, 15.75], [2.03, 0.0, 17.0], [0.0, 0.0, 18.65], [2.03, 2.03, 18.65], [0.0, 2.03, 20.29], [0.0, 0.0, 21.55], [2.03, 2.03, 21.55], [2.03, 0.0, 22.8], [0.0, 0.0, 24.44], [2.03, 2.03, 24.44], [0.0, 2.03, 26.13], [0.0, 0.0, 27.34], [2.04, 2.04, 27.34], [2.03, 0.01, 28.58], [0.04, 2.0, 29.24], [2.08, 4.04, 48.59], [0.05, 2.01, 48.7], [0.05, 2.01, 46.75], [0.05, 4.04, 46.73], [2.08, 2.01, 46.73], [2.07, 4.04, 44.76], [0.05, 2.01, 44.78], [0.05, 2.01, 42.83], [0.05, 4.04, 42.83], [2.08, 2.01, 42.83], [2.08, 4.04, 40.88], [0.05, 2.01, 40.88], [0.05, 2.01, 38.92], [0.05, 4.04, 38.92], [2.08, 2.01, 38.92], [2.08, 4.04, 36.97], [0.05, 2.01, 36.97], [0.04, 2.01, 35.03], [0.04, 4.04, 34.99], [2.07, 2.01, 35.0], [2.06, 4.05, 33.08], [0.04, 2.01, 33.06], [0.03, 2.01, 31.13], [0.04, 4.04, 31.05], [2.06, 2.0, 31.05]], "relaxed_positions_A": [[0.03, 4.06, 7.3], [4.06, 2.02, 8.66], [4.06, 0.0, 10.05], [2.03, 2.03, 9.81], [2.02, 4.06, 11.19], [0.0, 0.0, 12.85], [2.03, 2.03, 12.85], [0.0, 2.03, 14.49], [0.0, 0.0, 15.75], [2.03, 2.03, 15.75], [2.03, 0.0, 17.0], [0.0, 0.0, 18.65], [2.03, 2.03, 18.65], [0.0, 2.03, 20.29], [0.0, 0.0, 21.55], [2.03, 2.03, 21.55], [2.03, 0.0, 22.8], [0.0, 0.0, 24.44], [2.03, 2.03, 24.44], [0.0, 2.03, 26.09], [0.0, -0.0, 27.33], [2.04, 2.03, 27.33], [2.03, 0.01, 28.56], [0.03, 2.01, 29.27], [2.07, 4.04, 48.62], [0.03, 2.01, 48.73], [0.04, 2.01, 46.78], [0.04, 4.04, 46.76], [2.07, 2.01, 46.76], [2.06, 4.04, 44.79], [0.04, 2.01, 44.81], [0.04, 2.01, 42.85], [0.04, 4.04, 42.85], [2.07, 2.01, 42.85], [2.07, 4.04, 40.9], [0.04, 2.01, 40.9], [0.04, 2.01, 38.95], [0.04, 4.04, 38.95], [2.07, 2.01, 38.95], [2.07, 4.04, 37.0], [0.04, 2.01, 37.0], [0.03, 2.01, 35.05], [0.04, 4.04, 35.04], [2.06, 2.01, 35.04], [2.06, 4.04, 33.07], [0.03, 2.01, 33.1], [0.03, 2.01, 31.15], [0.04, 4.04, 31.1], [2.06, 2.0, 31.1]], "largest_force_eV_per_A": 0.009}, "notes_on_the_results": {"warnings": ["LaOF's bare levels, and so the dipole, are those of its partly filled plane, and may be far from a real surface's. So may the line-up, where the crystals hardly bond.", "The joined cell has rearranged, moving an atom of F in LaOF by 2.2 Å, and another search could end elsewhere."]}, "run_times": ["structure search with the learned potential PET-MAD and D3 (49 atoms): 80 s on 16 vCPUs (Intel Xeon).", "r²SCAN+rVV10 potentials and edges of a bulk crystal in our DFT code, 2 runs (5 to 6 atoms): 4 s each on 16 vCPUs (AMD EPYC).", "HSE06 band edges of a bulk crystal in our DFT code, 2 runs (5 to 6 atoms): 8 s each on 16 vCPUs (AMD EPYC, Intel Xeon).", "r²SCAN+rVV10 relaxation of a slab in our DFT code, 5 runs (24 to 49 atoms): 23 to 98 s each on 16 vCPUs (AMD EPYC).", "r²SCAN+rVV10 single point of a slab in our DFT code, 5 runs (24 to 49 atoms): 13 to 45 s each on 16 vCPUs (AMD EPYC, Intel Xeon)."]}